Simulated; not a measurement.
{"material": "P-6m2 MoP(10-11) on Fm-3m CrN(100)", "family": "metals on semiconductors and insulators", "design": {"substrate": "CrN", "film": "MoP", "fit": 1}, "method": "One abrupt interface between two stoichiometric slabs in vacuum, at 0 K, with the film strained to the substrate. Indices are on the axes of each space group's standard setting. Each crystal was relaxed beforehand in r²SCAN+rVV10 in VASP. The learned potential PET-MAD ranked its faces and endings, and with D3 chose the arrangement, and but for magnetic metals and some other magnets set the film's thinning and inner displacements and each slab's far face, which DFT holds as they are. r²SCAN+rVV10 in our DFT code (PAW, 480 eV, dipole correction) relaxed up to 6 Å on each side of the interface, and the same atoms of each slab alone, for up to three pairs of endings. The values are those of the pair with the highest work of separation less the cost of its two cuts, which is the potential's less what the bare slabs gain in DFT. Band edges are those of the unstrained bulk crystals in HSE06, plus any spin–orbit shift from r²SCAN in VASP, lined up by the atoms' potentials in each slab's middle, and followed to the interface along any field there.", "check_against_measurements": {"summary": "The barriers were compared with published measurements on 249 pairs, whatever face was measured and with a pair's two barriers related by its measured gap, and were 0.45 eV off for electrons and 0.53 for holes (root mean square), with the largest misses on wide gaps. Their differences between two substrates under one metal beat predicting none, though for electrons only narrowly without the gaps of over 5 eV, but those between two metals on one substrate didn't: they were 0.44 eV off against 0.38, though 70% of those measured at 0.2 eV or more had the right sign. The works were compared with those of 62 pairs, mostly from liquid drops on ceramics or glass and then raised by 28% (the median by which the solid metals' calculated surface energies exceed their liquids' measured surface tensions), and were 0.76 J/m² too high on average, most of all on nitrides, SiC and diamond, and their differences were worse than predicting none (1.04 against 0.54 J/m²). The dipole is unchecked. Where two metals' barriers were calculated to differ by 0.65 eV or more, the measured difference was typically a third of that, so a ranking of metals is the calculation's, and may not hold in real contacts. The 25 electron barriers that were calculated at 0.6 eV or less, with 1.5 eV or more for holes, were 0.5 eV too low on average. About a fifth of the library was added after this comparison: most of its magnets, ordered alloys and semimetals, every crystal of over 24 atoms, and those with Pr, Nd or a noble gas. Eleven electron barriers with those metals, seven of them Cr's, were then 0.77 eV off, or 0.43 without Cr on BN, which was 2.2 eV too low. Three more were stopped unfinished.", "properties": {"electron barrier": {"bar": "missed, with an error in a change of substrate of 0.63 eV, against a bar of 0.40 and 1.31 for predicting no change", "least_change_taken_as_resolved": "0.65 eV"}, "hole barrier": {"bar": "missed, with an error in a change of substrate of 0.80 eV, against a bar of 0.40 and 1.71 for predicting no change", "least_change_taken_as_resolved": "0.8 eV"}}, "failed": {"a barrier's change between two metals on one substrate": "an error of 0.44 eV, against a bar of 0.40 and 0.38 for predicting no change", "work of separation": "an error in a change of 1.04 J/m², against a bar of 0.45 and 0.54 for predicting no change"}}, "known_limit": "Against measurements of liquid metals on crystals with a gap, this method's works of separation did worse than predicting no change. They are those of ideal, clean faces, and can be many times the measured ones, above all on diamond, SiC and nitrides. Our DFT code often warns that a k-mesh, which is shifted off Γ, lacks the crystal's symmetry. For 107 bulk crystals with that warning, the HSE06 gaps were within 0.1 eV of VASP's. Its effect on the slabs is untested.", "warnings": ["Real CrN has another antiferromagnetic order than this one.", "HSE06 can miss a magnet's gap by over 1 eV. It makes those of iron(III)'s and chromium(III)'s oxides too wide, and those of manganese(II)'s compounds too narrow.", "Nothing tests how far the two crystals would react in time, or whether this interface could be grown. Other faces, endings or oxygen contents can give very different values."], "caution": "Some of these results are doubtful; see the notes after them.", "substrate": {"formula": "CrN", "space_group": "Fm-3m", "lattice_lengths_A": [4.15, 4.15, 4.15], "face": "(100)", "cells_in_the_ending": 1, "outer_planes_before_relaxing": "Cr₂N₂, Cr₂N₂ at 2.1 Å", "on_the_relaxed_bare_face": "each element's outermost atom lies at a depth of 0.0 Å for N and 0.1 Å for Cr", "space_group_note": "The group is that without the spins. The cell was relaxed in a magnetic order of lower symmetry.", "hse06_gap_eV": 1.62, "r2scan_rvv10_gap_without_spin_orbit_coupling_eV": 0.29, "spin_orbit_coupling_included": false, "bare_ionisation_energy_eV": 4.92, "bare_electron_affinity_eV": 3.3}, "film": {"formula": "MoP", "space_group": "P-6m2", "lattice_lengths_A": [3.229, 3.229, 3.18], "face": "(10-11)", "cells_in_the_ending": 1, "outer_planes_before_relaxing": "Mo, P at 0.4 Å, Mo at 2.1 Å, P at 2.5 Å", "on_the_relaxed_bare_face": "each element's outermost atom lies at a depth of 0.0 Å for P and 0.1 Å for Mo", "note": "The lattice lengths are the unstrained crystal's, and the bare levels the strained film's.", "bare_work_function_eV": 4.52}, "fit": "5 cells of MoP(10-11) on 4 of CrN(100), with [01-1-1] along [01-3], in 68.8 Å² and 236 atoms; the film is strained by +1.8% and −1.1% in the plane and +0.0% along its normal", "values": {"electron_barrier_eV": 0.44, "hole_barrier_eV": 1.18, "work_of_separation_J_per_m2": 2.8, "shortest_distance_across_A": 2.09, "interface_dipole_eV": 0.78}, "standard_errors": {"electron_barrier_eV": 0.2, "hole_barrier_eV": 0.2, "interface_dipole_eV": 0.2}, "definitions": {"electron_barrier_eV": "The substrate's conduction edge less the Fermi level.", "hole_barrier_eV": "The Fermi level less the substrate's valence edge.", "work_of_separation_J_per_m2": "The energy to part the interface into two relaxed slabs, with the film still strained.", "shortest_distance_across_A": "The shortest distance between an atom of the substrate and one of the film.", "interface_dipole_eV": "How far joining raises the film's levels against the substrate's, from where a common vacuum level puts them.", "standard_errors": "Rough allowances for tied endings, a field in a slab, charge in r²SCAN's bands or a semimetal's gap on the k-mesh. They aren't statistical, and leave out the method's own error."}, "search": ["the learned potential PET-MAD, with D3's dispersion, relaxed 32 placings, and has a work of separation of 1.90 J/m² for this one", "CrN ends, before relaxing and in one cell of its face, in Cr₂N₂, Cr₂N₂ at 2.1 Å", "MoP ends, before relaxing and in one cell of its face, in Mo, P at 0.4 Å, Mo at 2.1 Å, P at 2.5 Å", "the potential has no spin, and was given Al in place of Cr", "in the search, magnetic CrN kept its bulk's structure throughout"], "other_endings": [], "bonding": "shortest distance across 2.09 Å (Mo–N, the film's atom first); contacts within 1.17 times their covalent radii and 0.7 Å of both atoms' shortest: Mo–N 7.3 per nm² at 2.09–2.29 Å, P–Cr 7.3 per nm² at 2.50–2.79 Å, Mo–Cr 10.2 per nm² at 2.62–2.90 Å", "magnetism": ["bulk CrN is antiferromagnetic, with 2.8 µB on Cr, which came lowest from 3 collinear starts in VASP's r²SCAN before it was relaxed, by 23 meV for each magnetic atom; longer and non-collinear orders weren't tried, and the real crystal's may differ", "in our DFT code's spheres, which differ from VASP's, its magnetic atoms nearest the interface have 2.2 to 2.4 µB on Cr, against 2.3 µB on Cr at the bare face; inside the slab they have 2.3 to 2.4 µB on Cr", "CrN's cells are counted as magnetic ones, and its slab's moments needn't cancel", "with spins started as in the bulk, the joined cell has 1.0 µB, and its parts 0.0"], "moments_of_the_structures_atoms_bohr_magnetons": [2.42, -0.0, -2.42, 0.0, 2.35, 0.04, -2.35, -0.04, 2.37, -0.0, -2.37, 0.0, 2.36, -0.0, -2.36, 0.0, 2.36, 0.0, -2.36, -0.0, 2.36, 0.0, -2.37, -0.0, 2.37, 0.0, -2.37, -0.0, 2.37, 0.0, -2.34, 0.0, 2.33, -0.0, -2.36, 0.01, 2.27, -0.01, -2.35, -0.0, 2.37, 0.01, -2.22, -0.07, 2.42, -0.0, -2.42, 0.0, 2.35, 0.04, -2.35, -0.04, 2.37, -0.0, -2.37, 0.0, 2.36, -0.0, -2.36, 0.0, 2.37, 0.0, -2.37, -0.0, 2.37, 0.0, -2.36, -0.0, 2.37, 0.0, -2.37, 0.0, 2.31, -0.0, -2.36, 0.0, 2.35, -0.0, -2.36, -0.01, 2.33, -0.0, -2.22, 0.01, 2.3, 0.02, -2.2, 0.02, 2.42, -0.0, -2.42, 0.0, 2.35, 0.04, -2.35, -0.04, 2.37, -0.0, -2.37, 0.0, 2.36, -0.0, -2.36, 0.0, 2.36, 0.0, -2.36, -0.0, 2.37, 0.0, -2.36, -0.0, 2.37, -0.0, -2.37, -0.0, 2.37, -0.0, -2.34, -0.0, 2.35, 0.01, -2.34, 0.01, 2.31, -0.01, -2.34, 0.0, 2.28, 0.0, -2.34, 0.04, 2.42, -0.0, -2.42, 0.0, 2.35, 0.04, -2.35, -0.04, 2.37, -0.0, -2.37, 0.0, 2.36, -0.0, -2.36, 0.0, 2.36, 0.0, -2.36, -0.0, 2.36, 0.0, -2.36, -0.0, 2.37, -0.0, -2.37, 0.0, 2.37, -0.0, -2.37, -0.0, 2.36, -0.01, -2.33, 0.0, 2.35, -0.0, -2.33, 0.01, 2.2, -0.02, -2.37, -0.0, 0.01, -0.37, -0.0, -0.04, -0.0, 0.03, -0.0, 0.01, -0.01, 0.04, -0.03, 0.16, -0.0, 0.37, -0.01, 0.04, -0.0, 0.02, -0.0, 0.01, 0.0, 0.01, 0.02, 0.08, -0.01, 0.42, -0.0, 0.03, -0.0, -0.01, -0.0, 0.02, -0.0, -0.01, -0.02, -0.15, -0.0, 0.35, 0.0, 0.04, 0.0, 0.01, -0.0, -0.01, 0.0, 0.03, 0.03, 0.2, -0.01, -0.4, -0.0, 0.03, -0.0, 0.01, 0.0, 0.0, 0.0, -0.05, 0.01, -0.2], "structure": {"cell_A": [[2.985, 5.765, 0.0], [-8.956, 5.765, 0.0], [0.0, 0.0, 48.0]], "symbols": "Cr N Cr N Cr N Cr N Cr N Cr N Cr N Cr N Cr N Cr N Cr N Cr N Cr N Cr N Cr N Cr N Cr N Cr N Cr N Cr N Cr N Cr N Cr N Cr N Cr N Cr N Cr N Cr N Cr N Cr N Cr N Cr N Cr N Cr N Cr N Cr N Cr N Cr N Cr N Cr N Cr N Cr N Cr N Cr N Cr N Cr N Cr N Cr N Cr N Cr N Cr N Cr N Cr N Cr N Cr N Cr N Cr N Cr N Cr N Cr N Cr N Cr N Cr N Cr N Cr N Cr N Cr N Cr N Cr N Cr N Cr N Cr N Cr N Cr N Cr N Cr N Cr N Cr N Cr N Cr N Cr N Cr N Cr N Cr N Cr N Cr N Cr N Cr N P Mo P Mo P Mo P Mo P Mo P Mo P Mo P Mo P Mo P Mo P Mo P Mo P Mo P Mo P Mo P Mo P Mo P Mo P Mo P Mo P Mo P Mo P Mo P Mo P Mo P Mo P Mo P Mo P Mo P Mo", "substrate_atoms": 176, "positions_from_the_learned_potential_A": [[-2.99, 7.6, 7.12], [-4.48, 9.05, 7.12], [-5.97, 4.72, 7.12], [-4.48, 6.16, 7.12], [-4.48, 9.15, 9.19], [-5.97, 4.83, 9.19], [-4.48, 6.27, 9.19], [-2.99, 7.71, 9.19], [-5.97, 4.93, 11.26], [-4.48, 6.37, 11.26], [-2.99, 7.81, 11.26], [-4.48, 9.25, 11.26], [-4.48, 6.48, 13.33], [-2.99, 7.92, 13.33], [-4.48, 9.36, 13.33], [-5.97, 5.03, 13.33], [-2.99, 8.02, 15.41], [-4.48, 9.46, 15.41], [-5.97, 5.14, 15.41], [-4.48, 6.58, 15.41], [-4.48, 9.57, 17.48], [-5.97, 5.24, 17.48], [-4.48, 6.68, 17.48], [-2.99, 8.13, 17.48], [-5.97, 5.35, 19.55], [-4.48, 6.79, 19.55], [-2.99, 8.23, 19.55], [-4.48, 9.67, 19.55], [-4.48, 6.89, 21.62], [-2.99, 8.34, 21.62], [-4.48, 9.78, 21.62], [-5.97, 5.45, 21.62], [-2.99, 8.44, 23.7], [-4.48, 9.88, 23.7], [-5.97, 5.56, 23.7], [-4.48, 7.0, 23.7], [-4.48, 9.99, 25.77], [-5.97, 5.66, 25.77], [-4.48, 7.1, 25.77], [-2.99, 8.54, 25.77], [-5.97, 5.77, 27.84], [-4.48, 7.21, 27.84], [-5.97, 8.65, 27.84], [-4.48, 10.09, 27.84], [-0.0, 7.6, 7.12], [-4.48, 3.28, 7.12], [-2.99, 4.72, 7.12], [-1.49, 6.16, 7.12], [-4.48, 3.38, 9.19], [-2.99, 4.83, 9.19], [-1.49, 6.27, 9.19], [-2.99, 1.94, 9.19], [-2.99, 4.93, 11.26], [-1.49, 6.37, 11.26], [-2.99, 2.05, 11.26], [-4.48, 3.49, 11.26], [-1.49, 6.48, 13.33], [-2.99, 2.15, 13.33], [-4.48, 3.59, 13.33], [-2.99, 5.03, 13.33], [-2.99, 2.26, 15.41], [-4.48, 3.7, 15.41], [-2.99, 5.14, 15.41], [-1.49, 6.58, 15.41], [-4.48, 3.8, 17.48], [-2.99, 5.24, 17.48], [-1.49, 6.68, 17.48], [-2.99, 2.36, 17.48], [-2.99, 5.35, 19.55], [-1.49, 6.79, 19.55], [-2.99, 2.47, 19.55], [-4.48, 3.91, 19.55], [-1.49, 6.89, 21.62], [-2.99, 2.57, 21.62], [-4.48, 4.01, 21.62], [-2.99, 5.45, 21.62], [-2.99, 2.67, 23.7], [-4.48, 4.12, 23.7], [-2.99, 5.56, 23.7], [-1.49, 7.0, 23.7], [-4.48, 4.22, 25.77], [-2.99, 5.66, 25.77], [-1.49, 7.1, 25.77], [-2.99, 2.78, 25.77], [-2.99, 5.77, 27.84], [-1.49, 7.21, 27.84], [-2.99, 8.65, 27.84], [-4.48, 4.32, 27.84], [-5.97, 7.6, 7.12], [1.49, 3.28, 7.12], [-5.97, 10.49, 7.12], [-7.46, 6.16, 7.12], [1.49, 3.38, 9.19], [-5.97, 10.59, 9.19], [-7.46, 6.27, 9.19], [-5.97, 7.71, 9.19], [-5.97, 10.7, 11.26], [-7.46, 6.37, 11.26], [-5.97, 7.81, 11.26], [1.49, 3.49, 11.26], [-7.46, 6.48, 13.33], [-5.97, 7.92, 13.33], [1.49, 3.59, 13.33], [-5.97, 10.8, 13.33], [-5.97, 8.02, 15.41], [1.49, 3.7, 15.41], [-5.97, 10.9, 15.41], [-7.46, 6.58, 15.41], [1.49, 3.8, 17.48], [-5.97, 11.01, 17.48], [-7.46, 6.68, 17.48], [-5.97, 8.13, 17.48], [-5.97, 11.11, 19.55], [-7.46, 6.79, 19.55], [-5.97, 8.23, 19.55], [1.49, 3.91, 19.55], [-7.46, 6.89, 21.62], [-5.97, 8.34, 21.62], [1.49, 4.01, 21.62], [-5.97, 11.22, 21.62], [-5.97, 8.44, 23.7], [1.49, 4.12, 23.7], [-5.97, 11.32, 23.7], [-7.46, 7.0, 23.7], [1.49, 4.22, 25.77], [-5.97, 11.43, 25.77], [-7.46, 7.1, 25.77], [-5.97, 8.54, 25.77], [0.0, 0.0, 27.84], [-7.46, 7.21, 27.84], [0.0, 2.88, 27.84], [1.49, 4.32, 27.84], [-0.0, 1.84, 7.12], [-1.49, 3.28, 7.12], [-0.0, 4.72, 7.12], [1.49, 6.16, 7.12], [-1.49, 3.38, 9.19], [-0.0, 4.83, 9.19], [1.49, 6.27, 9.19], [-0.0, 1.94, 9.19], [-0.0, 4.93, 11.26], [1.49, 6.37, 11.26], [-0.0, 2.05, 11.26], [-1.49, 3.49, 11.26], [1.49, 6.48, 13.33], [-0.0, 2.15, 13.33], [-1.49, 3.59, 13.33], [-0.0, 5.03, 13.33], [-0.0, 2.26, 15.41], [-1.49, 3.7, 15.41], [-0.0, 5.14, 15.41], [1.49, 6.58, 15.41], [-1.49, 3.8, 17.48], [-0.0, 5.24, 17.48], [1.49, 6.68, 17.48], [-0.0, 2.36, 17.48], [-0.0, 5.35, 19.55], [-1.49, 1.02, 19.55], [-0.0, 2.47, 19.55], [-1.49, 3.91, 19.55], [-1.49, 1.13, 21.62], [-0.0, 2.57, 21.62], [-1.49, 4.01, 21.62], [-0.0, 5.45, 21.62], [-0.0, 2.67, 23.7], [-1.49, 4.12, 23.7], [-0.0, 5.56, 23.7], [-1.49, 1.23, 23.7], [-1.49, 4.22, 25.77], [0.0, 5.66, 25.77], [-1.49, 1.34, 25.77], [-0.0, 2.78, 25.77], [0.0, 5.77, 27.84], [-1.49, 1.44, 27.84], [-2.99, 2.88, 27.84], [-1.49, 4.32, 27.84], [-4.84, 9.53, 40.88], [-8.67, 6.1, 40.38], [-6.95, 6.07, 38.75], [-4.81, 9.5, 38.39], [-3.11, 9.51, 36.66], [-6.94, 6.05, 36.31], [-5.24, 10.68, 34.55], [-3.11, 9.53, 34.22], [-7.37, 7.23, 32.52], [-5.23, 10.69, 32.11], [-6.46, 4.95, 30.34], [-4.36, 3.77, 30.16], [-1.85, 1.46, 40.88], [-2.7, 3.8, 40.38], [-0.98, 3.76, 38.75], [-1.82, 1.43, 38.39], [-0.12, 1.44, 36.66], [-0.97, 3.75, 36.31], [-2.26, 2.6, 34.56], [-0.12, 1.45, 34.22], [-1.4, 4.92, 32.51], [-2.25, 2.61, 32.12], [-0.5, 2.55, 30.38], [-7.36, 7.19, 30.14], [-4.84, 4.92, 40.88], [-5.69, 7.26, 40.38], [-3.97, 7.22, 38.75], [-4.81, 4.89, 38.39], [-3.11, 4.9, 36.66], [-3.95, 7.21, 36.31], [-5.24, 6.07, 34.57], [-3.1, 4.91, 34.23], [-4.38, 8.39, 32.45], [-5.23, 6.11, 32.14], [-3.47, 6.04, 30.41], [-1.41, 4.8, 30.14], [1.13, 2.61, 40.88], [0.28, 4.95, 40.38], [2.0, 4.91, 38.75], [1.16, 2.58, 38.39], [-6.09, 8.36, 36.66], [2.02, 4.9, 36.31], [0.74, 3.75, 34.57], [-6.08, 8.38, 34.23], [1.58, 6.07, 32.45], [0.73, 3.77, 32.14], [-6.51, 9.46, 30.41], [-4.41, 8.37, 30.04], [-1.85, 6.07, 40.88], [-2.7, 8.41, 40.38], [-3.97, 2.61, 38.75], [-1.82, 6.04, 38.39], [-0.12, 6.05, 36.66], [-3.95, 2.59, 36.31], [-2.25, 7.22, 34.56], [-0.11, 6.07, 34.22], [-4.38, 3.79, 32.51], [-2.22, 7.25, 32.12], [-0.56, 7.23, 30.29], [1.54, 5.99, 30.03]], "relaxed_positions_A": [[-2.99, 7.6, 7.12], [-4.48, 9.05, 7.12], [-5.97, 4.72, 7.12], [-4.48, 6.16, 7.12], [-4.48, 9.15, 9.19], [-5.97, 4.83, 9.19], [-4.48, 6.27, 9.19], [-2.99, 7.71, 9.19], [-5.97, 4.93, 11.26], [-4.48, 6.37, 11.26], [-2.99, 7.81, 11.26], [-4.48, 9.25, 11.26], [-4.48, 6.48, 13.33], [-2.99, 7.92, 13.33], [-4.48, 9.36, 13.33], [-5.97, 5.03, 13.33], [-2.99, 8.02, 15.41], [-4.48, 9.46, 15.41], [-5.97, 5.14, 15.41], [-4.48, 6.58, 15.41], [-4.48, 9.57, 17.48], [-5.97, 5.24, 17.48], [-4.48, 6.68, 17.48], [-2.99, 8.13, 17.48], [-5.97, 5.35, 19.55], [-4.48, 6.79, 19.55], [-2.99, 8.23, 19.55], [-4.48, 9.67, 19.55], [-4.48, 6.89, 21.62], [-2.99, 8.34, 21.62], [-4.48, 9.78, 21.62], [-5.97, 5.45, 21.62], [-2.98, 8.44, 23.68], [-4.48, 9.88, 23.67], [-5.97, 5.55, 23.7], [-4.48, 6.99, 23.71], [-4.47, 9.96, 25.76], [-5.96, 5.66, 25.8], [-4.49, 7.12, 25.78], [-3.0, 8.55, 25.72], [-5.98, 5.72, 27.87], [-4.51, 7.29, 27.94], [-6.03, 8.73, 27.81], [-4.48, 10.08, 27.76], [0.0, 7.6, 7.12], [-4.48, 3.28, 7.12], [-2.99, 4.72, 7.12], [-1.49, 6.16, 7.12], [-4.48, 3.38, 9.19], [-2.99, 4.83, 9.19], [-1.49, 6.27, 9.19], [-2.99, 1.94, 9.19], [-2.99, 4.93, 11.26], [-1.49, 6.37, 11.26], [-2.99, 2.05, 11.26], [-4.48, 3.49, 11.26], [-1.49, 6.48, 13.33], [-2.99, 2.15, 13.33], [-4.48, 3.59, 13.33], [-2.99, 5.03, 13.33], [-2.99, 2.26, 15.41], [-4.48, 3.7, 15.41], [-2.99, 5.14, 15.41], [-1.49, 6.58, 15.41], [-4.48, 3.8, 17.48], [-2.99, 5.24, 17.48], [-1.49, 6.68, 17.48], [-2.99, 2.36, 17.48], [-2.99, 5.35, 19.55], [-1.49, 6.79, 19.55], [-2.99, 2.47, 19.55], [-4.48, 3.91, 19.55], [-1.49, 6.89, 21.62], [-2.99, 2.57, 21.62], [-4.48, 4.01, 21.62], [-2.99, 5.45, 21.62], [-2.99, 2.67, 23.7], [-4.48, 4.12, 23.71], [-2.99, 5.56, 23.69], [-1.5, 7.0, 23.64], [-4.47, 4.22, 25.78], [-3.0, 5.66, 25.78], [-1.49, 7.11, 25.71], [-2.97, 2.78, 25.77], [-3.01, 5.83, 27.87], [-1.52, 7.21, 27.65], [-2.94, 8.64, 27.75], [-4.46, 4.28, 27.9], [-5.97, 7.6, 7.12], [1.49, 3.28, 7.12], [-5.97, 10.49, 7.12], [-7.46, 6.16, 7.12], [1.49, 3.38, 9.19], [-5.97, 10.59, 9.19], [-7.46, 6.27, 9.19], [-5.97, 7.71, 9.19], [-5.97, 10.7, 11.26], [-7.46, 6.37, 11.26], [-5.97, 7.81, 11.26], [1.49, 3.49, 11.26], [-7.46, 6.48, 13.33], [-5.97, 7.92, 13.33], [1.49, 3.59, 13.33], [-5.97, 10.8, 13.33], [-5.97, 8.02, 15.41], [1.49, 3.7, 15.41], [-5.97, 10.9, 15.41], [-7.46, 6.58, 15.41], [1.49, 3.8, 17.48], [-5.97, 11.01, 17.48], [-7.46, 6.68, 17.48], [-5.97, 8.13, 17.48], [-5.97, 11.11, 19.55], [-7.46, 6.79, 19.55], [-5.97, 8.23, 19.55], [1.49, 3.91, 19.55], [-7.46, 6.89, 21.62], [-5.97, 8.34, 21.62], [1.49, 4.01, 21.62], [-5.97, 11.22, 21.62], [-5.97, 8.45, 23.69], [1.49, 4.11, 23.67], [-5.97, 11.32, 23.69], [-7.46, 7.0, 23.71], [1.48, 4.23, 25.75], [-5.97, 11.43, 25.74], [-7.47, 7.1, 25.77], [-5.98, 8.55, 25.77], [0.05, -0.01, 27.79], [-7.45, 7.22, 27.89], [-0.03, 2.94, 27.89], [1.45, 4.37, 27.76], [0.0, 1.84, 7.12], [-1.49, 3.28, 7.12], [0.0, 4.72, 7.12], [1.49, 6.16, 7.12], [-1.49, 3.38, 9.19], [0.0, 4.83, 9.19], [1.49, 6.27, 9.19], [0.0, 1.94, 9.19], [0.0, 4.93, 11.26], [1.49, 6.37, 11.26], [0.0, 2.05, 11.26], [-1.49, 3.49, 11.26], [1.49, 6.48, 13.33], [0.0, 2.15, 13.33], [-1.49, 3.59, 13.33], [0.0, 5.03, 13.33], [0.0, 2.26, 15.41], [-1.49, 3.7, 15.41], [0.0, 5.14, 15.41], [1.49, 6.58, 15.41], [-1.49, 3.8, 17.48], [0.0, 5.24, 17.48], [1.49, 6.68, 17.48], [0.0, 2.36, 17.48], [0.0, 5.35, 19.55], [-1.49, 1.02, 19.55], [0.0, 2.47, 19.55], [-1.49, 3.91, 19.55], [-1.49, 1.13, 21.62], [0.0, 2.57, 21.62], [-1.49, 4.01, 21.62], [0.0, 5.45, 21.62], [-0.0, 2.68, 23.7], [-1.5, 4.11, 23.71], [0.0, 5.56, 23.68], [-1.49, 1.23, 23.71], [-1.51, 4.23, 25.77], [-0.01, 5.66, 25.73], [-1.48, 1.32, 25.77], [-0.01, 2.78, 25.81], [-0.04, 5.8, 27.75], [-1.48, 1.38, 27.93], [-3.0, 2.81, 27.84], [-1.52, 4.37, 27.91], [-4.79, 9.46, 40.82], [-8.62, 6.03, 40.32], [-6.9, 6.0, 38.68], [-4.76, 9.43, 38.33], [-3.06, 9.44, 36.6], [-6.89, 5.98, 36.24], [-5.2, 10.62, 34.48], [-3.06, 9.48, 34.16], [-7.33, 7.21, 32.44], [-5.19, 10.67, 32.04], [-6.46, 4.93, 30.28], [-4.36, 3.75, 30.03], [-1.8, 1.39, 40.82], [-2.65, 3.73, 40.32], [-0.93, 3.69, 38.68], [-1.77, 1.36, 38.33], [-0.07, 1.37, 36.6], [-0.92, 3.68, 36.24], [-2.21, 2.55, 34.48], [-0.08, 1.4, 34.16], [-1.36, 4.9, 32.44], [-2.23, 2.6, 32.04], [-0.47, 2.58, 30.34], [-7.34, 7.22, 29.98], [-4.79, 4.85, 40.82], [-5.64, 7.19, 40.32], [-3.92, 7.15, 38.68], [-4.76, 4.82, 38.33], [-3.06, 4.83, 36.6], [-3.9, 7.14, 36.24], [-5.2, 6.01, 34.49], [-3.06, 4.86, 34.17], [-4.34, 8.37, 32.39], [-5.19, 6.08, 32.04], [-3.42, 6.03, 30.32], [-1.34, 4.87, 30.0], [1.18, 2.54, 40.82], [0.33, 4.88, 40.32], [2.05, 4.84, 38.68], [1.21, 2.51, 38.33], [-6.04, 8.29, 36.6], [2.07, 4.83, 36.24], [0.78, 3.7, 34.5], [-6.03, 8.33, 34.16], [1.61, 6.07, 32.38], [0.8, 3.75, 32.06], [-6.48, 9.52, 30.27], [-4.37, 8.33, 29.95], [-1.8, 6.0, 40.82], [-2.65, 8.34, 40.32], [-3.92, 2.54, 38.68], [-1.77, 5.97, 38.33], [-0.07, 5.98, 36.6], [-3.9, 2.52, 36.24], [-2.21, 7.16, 34.49], [-0.07, 6.02, 34.16], [-4.36, 3.77, 32.43], [-2.18, 7.21, 32.06], [-0.55, 7.24, 30.22], [1.58, 6.06, 29.94]], "largest_force_eV_per_A": 0.067}, "notes_on_the_results": {"warnings": ["The Fermi level has reached r²SCAN's own conduction band, whose carriers hold it back, so the barriers are less sure. The edges are read just behind the relaxed atoms."]}, "run_times": ["structure search with the learned potential PET-MAD and D3 (236 atoms): 337 s on 16 vCPUs (AMD EPYC).", "r²SCAN+rVV10 potentials and edges of a bulk crystal in our DFT code (4 atoms): 5 s on 16 vCPUs (AMD EPYC).", "HSE06 band edges of a bulk crystal in our DFT code (4 atoms): 26 s on 16 vCPUs (Intel Xeon).", "r²SCAN+rVV10 relaxation of a slab in our DFT code (236 atoms): 2,423 s on 60 vCPUs (AMD EPYC).", "r²SCAN+rVV10 single point of a slab in our DFT code (236 atoms): 503 s on 60 vCPUs (AMD EPYC).", "r²SCAN+rVV10 relaxation of a slab in our DFT code, 2 runs (60 to 176 atoms): 85 to 983 s each on 16 vCPUs (Intel Xeon).", "r²SCAN+rVV10 single point of a slab in our DFT code, 2 runs (60 to 176 atoms): 21 to 119 s each on 16 vCPUs (AMD EPYC)."]}